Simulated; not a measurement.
{"material": "I-42m Cu₂CdGeSe₄(001) on P4/nmm LaOF(001)", "family": "junctions of semiconductors and insulators", "design": {"substrate": "LaOF", "film": "Cu2CdGeSe4", "fit": 1}, "method": "One abrupt interface between two stoichiometric slabs in vacuum, at 0 K, with the film strained to the substrate. Indices are on the axes of each space group's standard setting. Each crystal was relaxed beforehand in r²SCAN+rVV10 in VASP. The learned potential PET-MAD ranked its faces and endings, and with D3 chose the arrangement, and but for magnetic metals and some other magnets set the film's thinning and inner displacements and each slab's far face, which DFT holds as they are. r²SCAN+rVV10 in our DFT code (PAW, 480 eV, dipole correction) relaxed up to 6 Å on each side of the interface, and the same atoms of each slab alone, for up to three pairs of endings. The values are those of the pair with the highest work of separation less the cost of its two cuts, which is the potential's less what the bare slabs gain in DFT. Band edges are those of the unstrained bulk crystals in HSE06, plus any spin–orbit shift from r²SCAN in VASP, lined up by the atoms' potentials in each slab's middle, and followed to the interface along any field there.", "check_against_measurements": {"summary": "The valence offsets were compared with published measurements on 103 pairs, whatever face was measured, and the conduction offsets on 40, many of them derived from measured gaps. They were 0.91 and 0.93 eV off (root mean square). Half of the valence offsets were within 0.38 eV, but 19 missed by over 1 eV, and the worst by 3.9 eV. Sorted afterwards, those with a face that is said to be made neutral by a partly filled plane, or with a warning of a field, did no better than predicting no change, and those with a gap of over 6 eV were about 1.2 eV off. The work and the dipole are unchecked. About a fifth of the library was added after this comparison: most of its magnets, ordered alloys and semimetals, every crystal of over 24 atoms, and those with Pr, Nd or a noble gas.", "properties": {"valence offset": {"bar": "missed, with a mean error in a change of 0.92 eV, against a bar of 0.35 and 1.76 for predicting no change", "least_change_taken_as_resolved": "0.95 eV"}, "conduction offset": {"bar": "missed, with a mean error in a change of 0.70 eV, against a bar of 0.35 and 1.42 for predicting no change", "least_change_taken_as_resolved": "0.95 eV"}}}, "warnings": ["Nothing tests how far the two crystals would react in time, or whether this interface could be grown. Other faces, endings or oxygen contents can give very different values."], "caution": "Some of these results are doubtful; see the notes after them.", "substrate": {"formula": "LaOF", "space_group": "P4/nmm", "lattice_lengths_A": [4.059, 4.059, 5.797], "face": "(001)", "cells_in_the_ending": 1, "outer_planes_before_relaxing": "F, La at 1.6 Å, O₂ at 2.9 Å (the cut goes through a plane of F₂, and leaves it partly filled, with F)", "on_the_relaxed_bare_face": "each element's outermost atom lies at a depth of 0.0 Å for F, 1.3 Å for La and 2.5 Å for O", "hse06_gap_eV": 6.39, "r2scan_rvv10_gap_without_spin_orbit_coupling_eV": 5.02, "spin_orbit_coupling_included": true, "bare_ionisation_energy_eV": 7.66, "bare_electron_affinity_eV": 1.26}, "film": {"formula": "Cu2CdGeSe4", "space_group": "I-42m", "lattice_lengths_A": [5.754, 5.754, 11.037], "face": "(001)", "cells_in_the_ending": 1, "outer_planes_before_relaxing": "Cu, Se₂ at 1.3 Å, CdGe at 2.8 Å (the cut goes through a plane of Cu₂, and leaves it partly filled, with Cu)", "on_the_relaxed_bare_face": "each element's outermost atom lies at a depth of 0.0 Å for Cu, 0.1 Å for Se, 1.5 Å for Cd and 1.6 Å for Ge", "note": "The lattice lengths are the unstrained crystal's, and the bare levels the strained film's.", "hse06_gap_eV": 0.83, "r2scan_rvv10_gap_without_spin_orbit_coupling_eV": 0.17, "spin_orbit_coupling_included": true, "bare_ionisation_energy_eV": 5.29, "bare_electron_affinity_eV": 4.46}, "fit": "1 cell of Cu₂CdGeSe₄(001) on 2 of LaOF(001), with [100] along [110], in 32.9 Å² and 80 atoms; the film is strained by −0.2% and −0.2% in the plane and +0.4% along its normal", "values": {"valence_offset_eV": 2.36, "conduction_offset_eV": -3.21, "work_of_separation_J_per_m2": 0.57, "shortest_distance_across_A": 2.24, "interface_dipole_eV": -0.01, "alignment": "straddling (type I), with the lower conduction edge in Cu₂CdGeSe₄ and the higher valence edge in Cu₂CdGeSe₄"}, "standard_errors": {}, "definitions": {"valence_offset_eV": "The film's valence edge less the substrate's.", "conduction_offset_eV": "The film's conduction edge less the substrate's.", "work_of_separation_J_per_m2": "The energy to part the interface into two relaxed slabs, with the film still strained.", "shortest_distance_across_A": "The shortest distance between an atom of the substrate and one of the film.", "interface_dipole_eV": "How far joining raises the film's levels against the substrate's, from where a common vacuum level puts them."}, "search": ["the learned potential PET-MAD, with D3's dispersion, relaxed 32 placings, and has a work of separation of 0.59 J/m² for this one", "LaOF ends, before relaxing and in one cell of its face, in F, La at 1.6 Å, O₂ at 2.9 Å (the cut goes through a plane of F₂, and leaves it partly filled, with F)", "Cu₂CdGeSe₄ ends, before relaxing and in one cell of its face, in Cu, Se₂ at 1.3 Å, CdGe at 2.8 Å (the cut goes through a plane of Cu₂, and leaves it partly filled, with Cu)"], "other_endings": [], "bonding": "shortest distance across 2.24 Å (Cu–F, the film's atom first); contacts within 1.17 times their covalent radii and 0.7 Å of both atoms' shortest: Se–La 9.1 per nm² at 3.50–3.69 Å", "structure": {"cell_A": [[4.059, 4.059, 0.0], [-4.059, 4.059, 0.0], [0.0, 0.0, 57.6]], "symbols": "F La O O La F F La O O La F F La O O La F F La O O La F F La O O La F F La O O La F F La O O La F F La O O La F Cu Se Se Cd Ge Se Se Cu Cu Se Se Cd Ge Se Se Cu Cu Se Se Cd Ge Se Se Cu Cu Se Se Cd Ge Se Se Cu", "substrate_atoms": 48, "positions_from_the_learned_potential_A": [[-4.03, 4.06, 6.78], [-0.0, 2.02, 8.14], [-0.0, 0.0, 9.54], [-2.03, 6.09, 9.29], [-2.03, 4.06, 10.67], [0.0, 0.0, 12.34], [2.03, 2.03, 12.34], [0.0, 2.03, 13.98], [0.0, 0.0, 15.23], [2.03, 2.03, 15.23], [-2.03, 4.06, 16.49], [0.0, 0.0, 18.13], [2.03, 2.03, 18.13], [0.0, 2.03, 19.78], [0.0, 0.0, 21.03], [2.03, 2.03, 21.03], [-2.03, 4.06, 22.29], [0.0, 0.0, 23.93], [2.03, 2.03, 23.93], [-0.01, 2.03, 25.58], [4.05, 4.06, 26.95], [2.02, 2.04, 26.75], [-2.05, 4.06, 28.09], [-2.05, 6.03, 29.49], [0.03, 4.06, 6.78], [-0.0, 6.08, 8.14], [-0.0, 4.06, 9.54], [2.03, 6.09, 9.29], [2.02, 4.06, 10.67], [0.0, 4.06, 12.34], [-2.03, 2.03, 12.34], [-0.0, 6.09, 13.98], [0.0, 4.06, 15.23], [-2.03, 2.03, 15.23], [2.03, 4.06, 16.49], [0.0, 4.06, 18.13], [-2.03, 2.03, 18.13], [-0.0, 6.09, 19.78], [0.0, 4.06, 21.03], [-2.03, 2.03, 21.03], [2.03, 4.06, 22.29], [0.0, 4.06, 23.93], [-2.03, 2.03, 23.93], [-0.01, 6.09, 25.59], [-0.0, 4.06, 26.94], [2.04, 6.08, 26.74], [2.0, 4.06, 28.12], [1.55, 6.15, 29.43], [-0.23, 2.01, 50.82], [1.61, 6.28, 50.76], [-2.06, 5.87, 50.76], [1.8, 4.04, 49.3], [-2.26, 4.04, 49.23], [3.98, 4.05, 47.73], [-0.37, 4.04, 47.74], [-0.23, 6.07, 46.48], [-0.23, 2.02, 46.48], [1.8, 2.17, 45.21], [1.8, 5.92, 45.21], [-2.25, 4.04, 43.71], [1.8, 4.04, 43.71], [-0.07, 4.05, 42.21], [3.68, 4.05, 42.21], [-0.23, 2.02, 40.94], [-0.23, 6.08, 40.94], [1.8, 6.23, 39.67], [1.8, 1.86, 39.67], [1.81, 4.04, 38.17], [-2.26, 4.04, 38.17], [3.99, 4.05, 36.67], [-0.38, 4.05, 36.67], [-0.23, 6.08, 35.43], [-0.23, 2.02, 35.39], [1.82, 2.18, 34.15], [1.78, 5.92, 34.15], [-2.24, 4.05, 32.65], [1.81, 4.05, 32.65], [-0.05, 3.85, 31.17], [3.68, 4.31, 31.18], [-0.19, 6.11, 30.81]], "relaxed_positions_A": [[-4.03, 4.06, 6.78], [-0.0, 2.02, 8.14], [-0.0, 0.0, 9.54], [-2.03, 6.09, 9.29], [-2.03, 4.06, 10.67], [0.0, 0.0, 12.34], [2.03, 2.03, 12.34], [0.0, 2.03, 13.98], [0.0, 0.0, 15.23], [2.03, 2.03, 15.23], [-2.03, 4.06, 16.49], [0.0, 0.0, 18.13], [2.03, 2.03, 18.13], [0.0, 2.03, 19.78], [0.0, 0.0, 21.03], [2.03, 2.03, 21.03], [-2.03, 4.06, 22.29], [0.0, 0.0, 23.93], [2.03, 2.03, 23.93], [-0.0, 2.03, 25.57], [4.05, 4.06, 26.94], [2.02, 2.04, 26.74], [-2.04, 4.06, 28.09], [-2.05, 6.03, 29.48], [0.03, 4.06, 6.78], [-0.0, 6.08, 8.14], [-0.0, 4.06, 9.54], [2.03, 6.09, 9.29], [2.02, 4.06, 10.67], [0.0, 4.06, 12.34], [-2.03, 2.03, 12.34], [0.0, 6.09, 13.98], [0.0, 4.06, 15.23], [-2.03, 2.03, 15.23], [2.03, 4.06, 16.49], [0.0, 4.06, 18.13], [-2.03, 2.03, 18.13], [0.0, 6.09, 19.78], [0.0, 4.06, 21.03], [-2.03, 2.03, 21.03], [2.03, 4.06, 22.29], [0.0, 4.06, 23.93], [-2.03, 2.03, 23.93], [-0.0, 6.09, 25.58], [-0.01, 4.06, 26.94], [2.04, 6.08, 26.74], [2.01, 4.06, 28.12], [1.56, 6.15, 29.42], [-0.23, 2.02, 50.83], [1.61, 6.28, 50.77], [-2.06, 5.88, 50.77], [1.8, 4.05, 49.31], [-2.26, 4.05, 49.24], [3.98, 4.06, 47.74], [-0.37, 4.05, 47.75], [-0.23, 6.08, 46.49], [-0.23, 2.02, 46.49], [1.8, 2.17, 45.22], [1.8, 5.92, 45.22], [-2.25, 4.05, 43.72], [1.8, 4.05, 43.72], [-0.07, 4.05, 42.22], [3.68, 4.05, 42.22], [-0.23, 2.02, 40.95], [-0.23, 6.08, 40.95], [1.8, 6.23, 39.68], [1.8, 1.86, 39.68], [1.81, 4.05, 38.18], [-2.25, 4.05, 38.18], [3.99, 4.05, 36.68], [-0.38, 4.05, 36.68], [-0.23, 6.08, 35.43], [-0.23, 2.02, 35.41], [1.82, 2.18, 34.16], [1.79, 5.92, 34.17], [-2.24, 4.05, 32.66], [1.81, 4.05, 32.64], [-0.06, 3.85, 31.16], [3.68, 4.3, 31.18], [-0.19, 6.11, 30.82]], "largest_force_eV_per_A": 0.024}, "notes_on_the_results": {"known_limit": "Our DFT code often warns that a k-mesh, which is shifted off Γ, lacks the crystal's symmetry. For 107 bulk crystals with that warning, the HSE06 gaps were within 0.1 eV of VASP's. Its effect on the slabs is untested. ", "warnings": ["LaOF's bare levels, and so the dipole, are those of its partly filled plane, and may be far from a real surface's. So may the line-up, where the crystals hardly bond.", "Cu₂CdGeSe₄'s bare levels, and so the dipole, are those of its partly filled plane, and may be far from a real surface's. So may the line-up, where the crystals hardly bond."]}, "run_times": ["structure search with the learned potential PET-MAD and D3 (80 atoms): 213 s on 16 vCPUs (AMD EPYC).", "r²SCAN+rVV10 potentials and edges of a bulk crystal in our DFT code, 2 runs (6 to 8 atoms): 4 to 15 s each on 16 vCPUs (AMD EPYC).", "HSE06 band edges of a bulk crystal in our DFT code, 2 runs (6 to 8 atoms): 8 to 19 s each on 16 vCPUs (AMD EPYC).", "r²SCAN+rVV10 relaxation of a slab in our DFT code, 3 runs (32 to 80 atoms): 54 to 242 s each on 16 vCPUs (AMD EPYC, Intel Xeon).", "r²SCAN+rVV10 single point of a slab in our DFT code, 3 runs (32 to 80 atoms): 20 to 128 s each on 16 vCPUs (AMD EPYC, Intel Xeon)."]}